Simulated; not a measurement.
{"property": "segregation of a dopant, solute or vacancy to a planar fault", "host": "InN", "host_structure": "wurtzite", "fault": "I1 stacking fault on (0 0 0 1)", "guest": "P on a site of N, neutral", "series": ["Guests on sites of N at the I1 stacking fault on (0 0 0 1) in wurtzite InN"], "definition": "A segregation energy is that of the cell with the guest at a site, less that with it at the reference, 12.5 Å from the fault's middle. A negative one means that the fault binds the guest. The record is for this charge alone, which needn't be the stable one.", "method": "r²SCAN, with plane waves and PAW, in a fixed periodic cell of 216 sites, in which the faults lie 26 Å apart and the guest 12.3 Å from its images. The learned potential PET-MAD, which knows no charge, relaxed 24 starts, with the guest or its neighbours pushed off each site. r²SCAN relaxed every atom, from each ideal site, shaken and without symmetry. The plane waves faded out smoothly about a cutoff of 510 eV, with Gaussian smearing of 0.01 eV, and energies are taken to zero width. The k-mesh was 2×2×1, shifted off Γ. The DFT code's search for lower electronic states ran on each final structure, and included magnetic ones. HSE06 and PBEsol repeated the main sites as single points on r²SCAN's structures, at 480 and 480 eV. The structures were scaled by 0.998 for PBEsol, which brings the pure host to that functional's own volume. There is no spin–orbit coupling, and no vibration or temperature. Neighbours are listed out to 2.64 Å, or to 1.22 times the nearest one's distance if that is more.", "known_errors": "No segregation energy has been checked against a measurement. Wider or longer cells moved ten guests' energies by 0.003 eV (3%) on average, and at most by 0.019. A search with about three times the starts, and harder shakes, changed one of 32 cases drawn at random by over 0.01 eV: an interstitial H, by 0.08. None of those guests had a lone pair.", "segregation_energy_on_the_site_nearest_the_fault's_middle_eV": {"r2SCAN": -0.076, "HSE06": -0.086, "PBEsol": -0.066}, "agreement": "The methods agree on the sign. They span 0.02, or 26% of their mean size.", "sites": [{"height_ang": 1.09, "segregation_energy_eV": {"r2SCAN": -0.076, "HSE06": -0.086, "PBEsol": -0.066}, "r2SCAN": {"without_the_guest": {"stacking": "cubic", "neighbours_ang": "3 In at 2.164, 1 In at 2.176", "bader_charge_e": -1.54}, "neighbours_ang": "3 In at 2.437, 1 In at 2.452", "move_off_the_site_ang": 0.03, "bader_charge_e": -1.09, "gap_on_a_mesh_that_misses_the_band_edges_eV": 1.08}}, {"height_ang": -1.78, "segregation_energy_eV": {"r2SCAN": -0.054, "HSE06": -0.057, "PBEsol": -0.043}, "r2SCAN": {"without_the_guest": {"stacking": "hexagonal", "neighbours_ang": "3 In at 2.163, 1 In at 2.169", "bader_charge_e": -1.54}, "neighbours_ang": "3 In at 2.435, 1 In at 2.454", "move_off_the_site_ang": 0.0, "bader_charge_e": -1.08, "gap_on_a_mesh_that_misses_the_band_edges_eV": 1.06}}, {"height_ang": 3.95, "segregation_energy_eV": {"r2SCAN": 0.005}, "r2SCAN": {"without_the_guest": {"stacking": "hexagonal", "neighbours_ang": "3 In at 2.162, 1 In at 2.170", "bader_charge_e": -1.55}, "neighbours_ang": "3 In at 2.435, 1 In at 2.447", "move_off_the_site_ang": 0.01, "bader_charge_e": -1.1, "gap_on_a_mesh_that_misses_the_band_edges_eV": 1.1}}, {"height_ang": -4.65, "segregation_energy_eV": {"r2SCAN": 0.001}, "r2SCAN": {"without_the_guest": {"stacking": "hexagonal", "neighbours_ang": "3 In at 2.162, 1 In at 2.170", "bader_charge_e": -1.55}, "neighbours_ang": "3 In at 2.435, 1 In at 2.451", "move_off_the_site_ang": 0.02, "bader_charge_e": -1.1, "gap_on_a_mesh_that_misses_the_band_edges_eV": 1.04}}, {"height_ang": -10.37, "segregation_energy_eV": {"r2SCAN": 0.0}, "r2SCAN": {"without_the_guest": {"stacking": "hexagonal", "neighbours_ang": "3 In at 2.162, 1 In at 2.170", "bader_charge_e": -1.55}, "neighbours_ang": "3 In at 2.435, 1 In at 2.451", "move_off_the_site_ang": 0.02, "bader_charge_e": -1.1, "gap_on_a_mesh_that_misses_the_band_edges_eV": 1.06}}, {"height_ang": 12.54, "role": "the reference", "stands_at_eV": 0.0, "r2SCAN": {"without_the_guest": {"stacking": "hexagonal", "neighbours_ang": "3 In at 2.162, 1 In at 2.170", "bader_charge_e": -1.55}, "neighbours_ang": "3 In at 2.435, 1 In at 2.451", "move_off_the_site_ang": 0.02, "bader_charge_e": -1.1, "gap_on_a_mesh_that_misses_the_band_edges_eV": 1.07}}], "change_in_the_fault's_energy_for_each_percent_of_those_sites_mJ_per_m2": {"about": "It's an estimate for dilute guests spread at random, with no segregation. One part sums the energies on the 4 atomic planes of N nearest the fault, and is uncertain by about 0.3, from the reference alone. The other is from the clean fault's energies in the DFT code under biaxial strains of ±2%, as each per cent changes the lattice by +0.17%, taken as alike along all axes.", "r2SCAN": -0.8, "its_parts": {"from_the_sites": -1.8, "from_the_lattice": 1.0}}, "relaxation_volume_at_the_reference_from_the_cell's_pressure_r2SCAN_ang3": 15.9, "clean_fault_r2SCAN": {"energy_mJ_per_m2": 40.8, "expansion_along_the_normal_ang": 0.02, "volume_for_each_site_ang3": 15.6}, "perfect_crystal_r2SCAN": {"space_group": "P6_3mc (186)", "unstrained_cell_to_which_the_indices_refer": {"a_ang": 3.548, "b_ang": 3.548, "c_ang": 5.722, "alpha": 90.0, "beta": 90.0, "gamma": 120.0}, "bulk_modulus_at_fixed_shape_and_sites_GPa": 140, "unstrained_gap_eV": 0.08}, "structures_r2SCAN": {"about": "The atoms are those nearest the guest, in Å from it, with z along the fault's normal.", "cell_ang": [[10.643, -6.145, 0.0], [0.0, 12.289, 0.0], [-1.774, 1.024, 25.769]], "at_a_height_of_1.09_ang": ["P 0.000 0.000 0.000", "In -0.001 -2.297 0.815", "In 1.989 1.148 0.815", "In -1.989 1.148 0.815", "In -0.001 0.000 -2.452", "In 0.000 0.000 3.541", "N 1.820 -1.051 -2.923", "N -1.821 -1.051 -2.923", "N 0.000 2.102 -2.923", "N 3.630 0.003 0.031", "N 1.812 -3.145 0.031", "N -1.818 3.142 0.030", "N 1.818 3.143 0.030", "N -1.813 -3.145 0.030", "N -3.631 0.003 0.030", "N 0.000 -2.096 2.968", "N 1.815 1.048 2.968", "N -1.816 1.048 2.967"], "at_the_reference": ["P 0.000 0.000 0.000", "In -1.989 1.148 0.810", "In -0.001 -2.296 0.810", "In 1.988 1.148 0.810", "In -0.001 0.000 -2.451", "In 0.000 0.000 3.532", "N -0.001 -2.099 -2.935", "N 1.816 1.049 -2.935", "N -1.818 1.049 -2.935", "N -1.815 1.048 2.960", "N 1.815 1.048 2.960", "N 0.000 -2.096 2.960", "N 1.823 3.137 0.019", "N 3.629 0.010 0.019", "N -1.806 -3.148 0.019", "N 1.805 -3.148 0.019", "N -3.629 0.010 0.018", "N -1.823 3.137 0.018"]}, "run_times": ["r²SCAN relaxation of the perfect crystal, in the DFT code (4 atoms): 14 s on 8 vCPUs (AMD EPYC).", "r²SCAN relaxation of a fault, with single points of it and of the perfect crystal, in the DFT code (18 atoms): 140 s on 16 vCPUs (Intel Xeon).", "a search of a guest's sites and forms on the learned potential PET-MAD (216 atoms): 81 s on 16 vCPUs (Intel Xeon).", "r²SCAN runs of the wide cell without a guest, in the DFT code, 2 runs (216 atoms): 94 to 761 s each on 16 vCPUs (Intel Xeon).", "r²SCAN relaxation and single point of a guest at one site, in the DFT code, 6 runs (216 atoms): 531 to 2,844 s each on 16 vCPUs (Intel Xeon).", "HSE06 single points on r²SCAN's structures, in the DFT code (216 atoms): 88 s on one H100.", "PBEsol search for the perfect crystal's volume, in the DFT code (4 atoms): 5 s on 8 vCPUs (AMD EPYC).", "PBEsol single points on r²SCAN's structures, in the DFT code, 3 runs (216 atoms): 537 to 1,084 s each on 16 vCPUs (AMD EPYC 9755, Intel Xeon Platinum 8259CL)."]}